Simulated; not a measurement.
{"formula": "Mn12P7", "space_group": "P-6", "property": "altermagnetism and spin splitting", "method": {"name": "r²SCAN", "program": "dft", "known_error": "Its classing of a given order agreed with a second analysis for all 137 antiferromagnets in our tests, so it is as sure as the calculated order and structure."}, "notes": ["The remaining notes are on the crystal's structure and ground state.", "r²SCAN can give a metal moments that are too large, or that the real one lacks, and can choose the wrong order.", "r²SCAN's large moments on Mn made several metals' volumes over 5% too large in our tests."], "caution": "The crystal's structure or ground state is in some doubt; see the notes after the results.", "values": {"is_altermagnet": false, "largest_spin_moment_within_a_sphere_μB": 3.22}, "structure": {"cell": {"a": 8.977, "c": 3.298}, "sites": [["Mn", "3j", 0.0092, 0.258, 0], ["Mn", "3j", 0.133, 0.6294, 0], ["Mn", "3k", 0.2139, 0.205, 0.5], ["Mn", "3k", 0.5219, 0.1348, 0.5], ["P", "1a", 0, 0, 0], ["P", "3j", 0.4397, 0.2796, 0], ["P", "3k", 0.1594, 0.452, 0.5]], "relaxed_in": "r²SCAN", "starting_structure": "a guess, made by putting other elements into another crystal's structure, and relaxing or resizing it with learned potentials"}, "ground_state": {"method": "r²SCAN", "program": "dft", "energy_above_hull_meV_per_atom": 16, "magnetic_order": "antiferromagnetic", "kind_of_order_is_decided_in_this_method": false}, "notes_on_the_results": {"notes": ["In the calculated order, spins are opposed in 1/3 of the Mn1–Mn3 pairs at 2.68 Å and in none of the Mn1–Mn4 pairs at 2.69 Å. An element's sites are numbered as they come in the structure. The real crystal's pattern can be another.", "It isn't an altermagnet, since a translation takes one spin's atoms to the other's, which makes the two spins' bands the same at every k-point. None of the orders that were searched is one.", "The remaining notes are on the crystal's structure and ground state.", "The magnetic order is undecided, since the lowest states are too close to rank with confidence.", "In its magnetic order, a distortion strains the crystal by up to 0.3% and shifts atoms by up to 0.04 Å, which is averaged out in the structure that is given."]}}